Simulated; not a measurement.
{"series": "Ordered monolayers: R–PO(OH)₂ → RPO₃H* + ½ H₂; bare Au(111); 4.58 molecules per nm²", "what_changes": "the tail", "about": "These values are gathered from the members' own records, and the series may have further members that aren't given here. A pair of members is compared in the methods that have both. The methods disagree on it if two put it in opposite orders, each by more than any stated margin, and it's otherwise too close to tell if one is within that margin. Signs are counted likewise. A percentage is null where the mean size is within the margin. Agreement between methods doesn't show that they're right.", "quantities": [{"quantity": "the energy of the equation, per molecule, in eV", "methods_and_checks": ["Plane-wave PAW DFT in VASP 6.6.1, at 0 K with no vibrations. rev-vdW-DF2 relaxed the structures, and r²SCAN+rVV10, optB88-vdW and BEEF-vdW are single points on those. These calculations missed our marks against measured monolayers, as their changes of work function are off by 69 to 87%, mostly too negative, and their energies are unchecked. A second, harder search of 55 random layers found a packing over 0.1 eV lower for 3 of them, by up to 0.3 eV (16%). It moved their changes of work function, which depend strongly on the packing, by about 0.14 eV (12%) on average, and by up to 1.6 eV."], "members": [{"member": "R = ethyl", "rev-vdW-DF2": -0.53, "r²SCAN+rVV10": -0.69, "optB88-vdW": -0.72, "BEEF-vdW": -0.05}, {"member": "R = butyl", "rev-vdW-DF2": -0.69, "r²SCAN+rVV10": -0.86, "optB88-vdW": -0.94, "BEEF-vdW": -0.18}, {"member": "R = phenyl", "rev-vdW-DF2": -0.87, "r²SCAN+rVV10": -1.06, "optB88-vdW": -1.1, "BEEF-vdW": -0.26}, {"member": "R = benzyl", "rev-vdW-DF2": -0.74, "r²SCAN+rVV10": -0.89, "optB88-vdW": -1.02, "BEEF-vdW": -0.19}, {"member": "R = octyl", "rev-vdW-DF2": -1.04, "r²SCAN+rVV10": -1.21, "optB88-vdW": -1.43, "BEEF-vdW": -0.44}, {"member": "R = 11-aminoundecyl", "rev-vdW-DF2": -1.4, "r²SCAN+rVV10": -1.59, "optB88-vdW": -1.92, "BEEF-vdW": -0.7}, {"member": "R = 11-hydroxyundecyl", "rev-vdW-DF2": -1.39, "r²SCAN+rVV10": -1.58, "optB88-vdW": -1.91, "BEEF-vdW": -0.72}, {"member": "R = undec-10-enyl", "rev-vdW-DF2": -1.26, "r²SCAN+rVV10": -1.44, "optB88-vdW": -1.74, "BEEF-vdW": -0.63}, {"member": "R = undecyl", "rev-vdW-DF2": -1.29, "r²SCAN+rVV10": -1.46, "optB88-vdW": -1.79, "BEEF-vdW": -0.64}, {"member": "R = 12,12,12-trifluorododecyl", "rev-vdW-DF2": -1.42, "r²SCAN+rVV10": -1.64, "optB88-vdW": -2.0, "BEEF-vdW": -0.76}, {"member": "R = biphenyl-4-yl", "rev-vdW-DF2": -1.11, "r²SCAN+rVV10": -1.3, "optB88-vdW": -1.48, "BEEF-vdW": -0.45}, {"member": "R = dodecyl", "rev-vdW-DF2": -1.38, "r²SCAN+rVV10": -1.56, "optB88-vdW": -1.91, "BEEF-vdW": -0.69}, {"member": "R = octadecyl", "rev-vdW-DF2": -1.89, "r²SCAN+rVV10": -2.09, "optB88-vdW": -2.65, "BEEF-vdW": -1.07}], "agreement": {"margin": 0.1, "all methods": {"on_each_member's_sign": {"agree": 12, "disagree": 0, "too_close_to_tell": 1}, "on_each_pair's_order": {"agree": 61, "disagree": 0, "too_close_to_tell": 17}}, "r²SCAN+rVV10 against rev-vdW-DF2": {"on_each_member's_sign": {"agree": 13, "disagree": 0}, "on_each_pair's_order": {"agree": 67, "disagree": 0, "too_close_to_tell": 11}, "mean_difference": -0.182, "mean_absolute_difference_as_percent_of_the_mean_size": 15.7, "mean_absolute_difference_in_changes_between_members_as_percent_of_their_mean_size": 4.8}, "optB88-vdW against rev-vdW-DF2": {"on_each_member's_sign": {"agree": 13, "disagree": 0}, "on_each_pair's_order": {"agree": 66, "disagree": 0, "too_close_to_tell": 12}, "mean_difference": -0.431, "mean_absolute_difference_as_percent_of_the_mean_size": 37.3, "mean_absolute_difference_in_changes_between_members_as_percent_of_their_mean_size": 44.0}, "BEEF-vdW against rev-vdW-DF2": {"on_each_member's_sign": {"agree": 12, "disagree": 0, "too_close_to_tell": 1}, "on_each_pair's_order": {"agree": 61, "disagree": 0, "too_close_to_tell": 17}, "mean_difference": 0.633, "mean_absolute_difference_as_percent_of_the_mean_size": 54.8, "mean_absolute_difference_in_changes_between_members_as_percent_of_their_mean_size": 23.1}}}, {"quantity": "the change of work function, in eV", "methods_and_checks": ["Plane-wave PAW DFT in VASP 6.6.1, at 0 K with no vibrations. rev-vdW-DF2 relaxed the structures, and r²SCAN+rVV10, optB88-vdW and BEEF-vdW are single points on those. These calculations missed our marks against measured monolayers, as their changes of work function are off by 69 to 87%, mostly too negative, and their energies are unchecked. A second, harder search of 55 random layers found a packing over 0.1 eV lower for 3 of them, by up to 0.3 eV (16%). It moved their changes of work function, which depend strongly on the packing, by about 0.14 eV (12%) on average, and by up to 1.6 eV."], "members": [{"member": "R = ethyl", "rev-vdW-DF2": -1.21, "r²SCAN+rVV10": -1.05, "optB88-vdW": -1.15, "BEEF-vdW": -0.95}, {"member": "R = butyl", "rev-vdW-DF2": -1.19, "r²SCAN+rVV10": -1.04, "optB88-vdW": -1.14, "BEEF-vdW": -0.94}, {"member": "R = phenyl", "rev-vdW-DF2": -1.28, "r²SCAN+rVV10": -1.13, "optB88-vdW": -1.21, "BEEF-vdW": -1.03}, {"member": "R = benzyl", "rev-vdW-DF2": -0.29, "r²SCAN+rVV10": -0.1, "optB88-vdW": -0.24, "BEEF-vdW": -0.04}, {"member": "R = octyl", "rev-vdW-DF2": -1.18, "r²SCAN+rVV10": -1.02, "optB88-vdW": -1.13, "BEEF-vdW": -0.92}, {"member": "R = 11-aminoundecyl", "rev-vdW-DF2": -1.14, "r²SCAN+rVV10": -0.98, "optB88-vdW": -1.09, "BEEF-vdW": -0.87}, {"member": "R = 11-hydroxyundecyl", "rev-vdW-DF2": -0.92, "r²SCAN+rVV10": -0.77, "optB88-vdW": -0.87, "BEEF-vdW": -0.65}, {"member": "R = undec-10-enyl", "rev-vdW-DF2": -0.85, "r²SCAN+rVV10": -0.67, "optB88-vdW": -0.8, "BEEF-vdW": -0.59}, {"member": "R = undecyl", "rev-vdW-DF2": -1.13, "r²SCAN+rVV10": -0.96, "optB88-vdW": -1.08, "BEEF-vdW": -0.87}, {"member": "R = 12,12,12-trifluorododecyl", "rev-vdW-DF2": 0.3, "r²SCAN+rVV10": 0.48, "optB88-vdW": 0.36, "BEEF-vdW": 0.58}, {"member": "R = biphenyl-4-yl", "rev-vdW-DF2": -1.44, "r²SCAN+rVV10": -1.29, "optB88-vdW": -1.41, "BEEF-vdW": -1.19}, {"member": "R = dodecyl", "rev-vdW-DF2": -1.18, "r²SCAN+rVV10": -1.02, "optB88-vdW": -1.18, "BEEF-vdW": -0.92}, {"member": "R = octadecyl", "rev-vdW-DF2": -1.15, "r²SCAN+rVV10": -0.99, "optB88-vdW": -1.1, "BEEF-vdW": -0.9}], "agreement": {"margin": 0.3, "all methods": {"on_each_member's_sign": {"agree": 11, "disagree": 0, "too_close_to_tell": 2}, "on_each_pair's_order": {"agree": 32, "disagree": 0, "too_close_to_tell": 46}}, "r²SCAN+rVV10 against rev-vdW-DF2": {"on_each_member's_sign": {"agree": 11, "disagree": 0, "too_close_to_tell": 2}, "on_each_pair's_order": {"agree": 32, "disagree": 0, "too_close_to_tell": 46}, "mean_difference": 0.163, "mean_absolute_difference_as_percent_of_the_mean_size": 16.0, "mean_absolute_difference_in_changes_between_members_as_percent_of_their_mean_size": 3.2}, "optB88-vdW against rev-vdW-DF2": {"on_each_member's_sign": {"agree": 11, "disagree": 0, "too_close_to_tell": 2}, "on_each_pair's_order": {"agree": 32, "disagree": 0, "too_close_to_tell": 46}, "mean_difference": 0.0477, "mean_absolute_difference_as_percent_of_the_mean_size": 4.7, "mean_absolute_difference_in_changes_between_members_as_percent_of_their_mean_size": 3.4}, "BEEF-vdW against rev-vdW-DF2": {"on_each_member's_sign": {"agree": 11, "disagree": 0, "too_close_to_tell": 2}, "on_each_pair's_order": {"agree": 32, "disagree": 0, "too_close_to_tell": 46}, "mean_difference": 0.259, "mean_absolute_difference_as_percent_of_the_mean_size": 25.4, "mean_absolute_difference_in_changes_between_members_as_percent_of_their_mean_size": 2.3}}}]}